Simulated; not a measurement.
{"material": "I4/mmm Ca₄Bi₂O(001) on P4₃2₁2 ZnP₂(001)", "family": "junctions of semiconductors and insulators", "design": {"substrate": "ZnP2", "film": "Ca4Bi2O", "fit": 1}, "method": "One abrupt interface between two stoichiometric slabs in vacuum, at 0 K, with the film strained to the substrate. Each crystal was relaxed beforehand in r²SCAN+rVV10 in VASP. The learned potential PET-MAD ranked its faces and endings, and with D3 chose the arrangement, and but for a ferromagnet set the film's thinning and inner displacements and each slab's far face, which DFT holds as they are. r²SCAN+rVV10 in our DFT code (PAW, 480 eV, dipole correction) relaxed up to 6 Å on each side of the interface, and the same atoms of each slab alone, for up to three pairs of endings. The values are those of the pair with the highest work of separation less what its two cuts cost in the potential. Band edges are those of the unstrained bulk crystals in HSE06, plus any spin–orbit shift from r²SCAN in VASP, lined up by the atoms' potentials in each slab's middle, and followed to the interface along any field there.", "check_against_measurements": {"summary": "The valence offsets were compared with published measurements on 103 pairs, whatever face was measured, and the conduction offsets on 40, many of them derived from measured gaps. They were 0.91 and 0.93 eV off (root mean square). Half of the valence offsets were within 0.38 eV, but 19 missed by over 1 eV, and the worst by 3.9 eV. Sorted afterwards, those with a face that is said to be made neutral by a partly filled plane, or with a warning of a field, did no better than predicting no change, and those with a gap of over 6 eV were about 1.2 eV off. The work and the dipole are unchecked. About a fifth of the library was added after this comparison: most of its magnets, ordered alloys and semimetals, every crystal of over 24 atoms, and those with Pr, Nd or a noble gas.", "properties": {"valence offset": {"bar": "missed, with a mean error in a change of 0.92 eV, against a bar of 0.35 and 1.76 for predicting no change", "least_change_taken_as_resolved": "0.95 eV"}, "conduction offset": {"bar": "missed, with a mean error in a change of 0.70 eV, against a bar of 0.35 and 1.42 for predicting no change", "least_change_taken_as_resolved": "0.95 eV"}}}, "known_limit": "Our DFT code often warns that a k-mesh, which is shifted off Γ, lacks the crystal's symmetry. For 107 bulk crystals with that warning, the HSE06 gaps were within 0.1 eV of VASP's. Its effect on the slabs is untested.", "warnings": ["Nothing tests whether the two crystals would react, or whether this interface could be grown. Other faces, endings or oxygen contents can give very different values."], "substrate": {"formula": "ZnP2", "space_group": "P4_32_12", "lattice_lengths_A": [5.037, 5.037, 18.366], "face": "(001)", "cells_in_the_ending": 1, "outer_planes_before_relaxing": "ZnP, P₂ at 1.4 Å, ZnP at 2.7 Å", "hse06_gap_eV": 2.12, "spin_orbit_coupling_included": true, "bare_ionisation_energy_eV": 5.39, "bare_electron_affinity_eV": 3.27}, "film": {"formula": "Ca4Bi2O", "space_group": "I4/mmm", "lattice_lengths_A": [4.722, 4.722, 16.466], "face": "(001)", "cells_in_the_ending": 1, "outer_planes_before_relaxing": "Ca, Bi at 0.4 Å, Ca₂O at 2.7 Å", "hse06_gap_eV": 0.92, "spin_orbit_coupling_included": true, "bare_ionisation_energy_eV": 3.25, "bare_electron_affinity_eV": 2.33}, "fit": "5 cells of Ca₄Bi₂O(001) on 4 of ZnP₂(001), with [120] along [100], in 101.5 Å² and 201 atoms; the film is strained by −4.6% and −4.6% in the plane and +2.7% along its normal", "values": {"valence_offset_eV": 1.83, "conduction_offset_eV": 0.63, "work_of_separation_J_per_m2": 0.57, "shortest_distance_across_A": 2.85, "interface_dipole_eV": -0.31, "alignment": "staggered (type II), with the lower conduction edge in ZnP₂ and the higher valence edge in Ca₄Bi₂O"}, "standard_errors": {}, "definitions": {"valence_offset_eV": "The film's valence edge less the substrate's.", "conduction_offset_eV": "The film's conduction edge less the substrate's.", "work_of_separation_J_per_m2": "The energy to part the interface into two relaxed slabs, with the film still strained.", "shortest_distance_across_A": "The shortest distance between an atom of the substrate and one of the film.", "interface_dipole_eV": "How far joining raises the film's levels against the substrate's, from where a common vacuum level puts them."}, "search": ["the learned potential PET-MAD, with D3's dispersion, relaxed 32 placings, and has a work of separation of 0.72 J/m² for this one", "ZnP₂ ends, before relaxing and in one cell of its face, in ZnP, P₂ at 1.4 Å, ZnP at 2.7 Å", "Ca₄Bi₂O ends, before relaxing and in one cell of its face, in Ca, Bi at 0.4 Å, Ca₂O at 2.7 Å"], "other_endings": [], "bonding": "shortest distance across 2.85 Å (Bi–Zn, the film's atom first); contacts within 1.17 times their covalent radii and 0.7 Å of both atoms' shortest: Bi–Zn 2.0 per nm² at 2.85–3.09 Å, Ca–P 4.9 per nm² at 2.89–3.23 Å, Ca–Zn 3.0 per nm² at 3.10–3.18 Å", "structure": {"cell_A": [[10.073, 0.0, 0.0], [0.0, 10.073, 0.0], [0.0, 0.0, 56.0]], "symbols": "Zn P P P P Zn Zn P P P P Zn Zn P P P P Zn Zn P P P P Zn Zn P P P P Zn Zn P P P P Zn Zn P P P P Zn Zn P P P P Zn Zn P P P P Zn Zn P P P P Zn Zn P P P P Zn Zn P P P P Zn Zn P P P P Zn Zn P P P P Zn Zn P P P P Zn Zn P P P P Zn Ca Bi Ca Ca O Bi Ca Ca Bi Ca Ca O Bi Ca Ca Bi Ca Ca O Bi Ca Ca Bi Ca Ca O Bi Ca Ca Bi Ca Ca O Bi Ca Ca Bi Ca Ca O Bi Ca Ca Bi Ca Ca O Bi Ca Ca Bi Ca Ca O Bi Ca Ca Bi Ca Ca O Bi Ca Ca Bi Ca Ca O Bi Ca Ca Bi Ca Ca O Bi Ca Ca Bi Ca Ca O Bi Ca Ca Bi Ca Ca O Bi Ca Ca Bi Ca Ca O Bi Ca Ca Bi Ca Ca O Bi Ca", "substrate_atoms": 96, "positions_from_the_learned_potential_A": [[2.03, 4.4, 7.74], [3.63, 1.01, 7.33], [2.63, 2.39, 8.68], [0.03, 0.04, 8.73], [0.97, 1.59, 9.93], [4.34, 3.27, 10.07], [1.74, 0.68, 11.93], [3.43, 4.04, 12.08], [5.0, 4.94, 13.27], [2.56, 2.42, 13.31], [4.12, 1.52, 14.5], [0.77, 3.2, 14.66], [3.2, 0.77, 16.52], [1.52, 4.12, 16.67], [2.42, 2.56, 17.87], [4.94, 5.0, 17.9], [4.04, 3.43, 19.11], [0.68, 1.74, 19.23], [3.28, 4.32, 21.15], [1.57, 0.98, 21.24], [0.0, 0.04, 22.41], [2.32, 2.63, 22.52], [0.83, 3.64, 23.76], [4.33, 1.97, 23.38], [2.03, 9.44, 7.74], [3.63, 6.05, 7.33], [2.63, 7.43, 8.68], [0.03, 5.07, 8.73], [0.97, 6.63, 9.93], [4.34, 8.3, 10.07], [1.74, 5.72, 11.93], [3.43, 9.07, 12.08], [5.0, 9.98, 13.27], [2.56, 7.46, 13.31], [4.12, 6.56, 14.5], [0.77, 8.24, 14.66], [3.2, 5.81, 16.52], [1.52, 9.16, 16.67], [2.42, 7.6, 17.87], [4.94, 10.03, 17.9], [4.05, 8.45, 19.09], [0.71, 6.77, 19.24], [3.26, 9.35, 21.09], [1.6, 6.0, 21.25], [10.04, 5.14, 22.4], [2.48, 7.6, 22.52], [0.94, 8.58, 23.65], [4.45, 7.06, 23.77], [7.07, 4.4, 7.74], [8.67, 1.01, 7.33], [7.67, 2.39, 8.68], [5.07, 0.04, 8.73], [6.01, 1.59, 9.93], [9.38, 3.27, 10.07], [6.78, 0.68, 11.93], [8.47, 4.04, 12.08], [10.03, 4.94, 13.27], [7.6, 2.42, 13.31], [9.16, 1.52, 14.5], [5.81, 3.2, 14.66], [8.24, 0.77, 16.52], [6.56, 4.12, 16.67], [7.46, 2.56, 17.87], [9.98, 5.0, 17.9], [9.08, 3.43, 19.09], [5.71, 1.74, 19.21], [8.28, 4.35, 21.06], [6.65, 0.91, 21.15], [5.08, 0.04, 22.36], [7.49, 2.55, 22.39], [6.09, 3.48, 23.76], [9.19, 1.74, 23.77], [7.07, 9.44, 7.74], [8.67, 6.05, 7.33], [7.67, 7.43, 8.68], [5.07, 5.07, 8.73], [6.01, 6.63, 9.93], [9.38, 8.3, 10.07], [6.78, 5.72, 11.93], [8.47, 9.07, 12.08], [10.03, 9.98, 13.27], [7.6, 7.46, 13.31], [9.16, 6.56, 14.5], [5.81, 8.24, 14.66], [8.24, 5.81, 16.52], [6.56, 9.16, 16.67], [7.46, 7.6, 17.87], [9.98, 10.03, 17.9], [9.1, 8.44, 19.08], [5.72, 6.77, 19.25], [8.32, 9.31, 21.06], [6.59, 5.99, 21.28], [5.06, 5.09, 22.55], [7.53, 7.61, 22.49], [6.1, 8.67, 23.69], [9.35, 6.92, 23.86], [6.67, 7.9, 48.67], [5.66, 4.88, 48.46], [4.66, 6.89, 46.03], [7.68, 5.89, 46.03], [6.67, 7.9, 46.13], [5.66, 4.88, 43.63], [6.67, 7.9, 43.18], [5.66, 4.88, 40.38], [6.67, 7.9, 39.94], [7.68, 5.89, 37.56], [4.66, 6.9, 37.56], [5.66, 4.88, 37.56], [6.67, 7.9, 35.17], [5.66, 4.88, 34.73], [6.67, 7.9, 31.93], [5.67, 4.88, 31.48], [4.61, 6.9, 29.12], [7.66, 5.87, 29.13], [6.69, 7.92, 28.99], [5.54, 4.97, 26.77], [4.68, 1.89, 26.51], [8.68, 3.87, 48.67], [7.68, 0.85, 48.46], [6.67, 2.86, 46.03], [9.69, 1.86, 46.03], [8.68, 3.87, 46.13], [7.68, 0.85, 43.63], [8.68, 3.87, 43.18], [7.68, 0.85, 40.38], [8.69, 3.87, 39.94], [9.69, 1.86, 37.56], [6.67, 2.87, 37.56], [7.68, 0.85, 37.56], [8.69, 3.87, 35.17], [7.68, 0.85, 34.73], [8.69, 3.87, 31.93], [7.68, 0.85, 31.48], [6.72, 2.9, 29.09], [9.7, 1.87, 29.14], [8.69, 3.88, 29.5], [7.82, 0.96, 26.53], [6.65, 7.95, 26.41], [2.64, 5.89, 48.67], [1.63, 2.86, 48.46], [0.63, 4.88, 46.03], [3.65, 3.87, 46.03], [2.64, 5.89, 46.13], [1.63, 2.87, 43.63], [2.64, 5.89, 43.18], [1.63, 2.86, 40.38], [2.64, 5.89, 39.94], [3.65, 3.87, 37.56], [0.63, 4.88, 37.56], [1.63, 2.87, 37.56], [2.64, 5.89, 35.17], [1.63, 2.87, 34.73], [2.64, 5.89, 31.93], [1.64, 2.86, 31.48], [0.62, 4.86, 29.14], [3.63, 3.91, 29.15], [2.61, 5.89, 29.51], [1.63, 2.82, 26.89], [0.74, 9.95, 26.06], [4.65, 1.86, 48.67], [3.65, 8.91, 48.46], [2.64, 0.85, 46.03], [5.66, 9.92, 46.03], [4.66, 1.86, 46.13], [3.65, 8.91, 43.63], [4.66, 1.86, 43.18], [3.65, 8.91, 40.38], [4.66, 1.86, 39.94], [5.66, 9.92, 37.56], [2.64, 0.85, 37.56], [3.65, 8.91, 37.56], [4.66, 1.86, 35.17], [3.65, 8.91, 34.73], [4.66, 1.86, 31.93], [3.65, 8.91, 31.48], [2.63, 0.83, 29.15], [5.67, 9.91, 29.11], [4.7, 1.85, 28.94], [3.6, 8.82, 26.66], [2.41, 5.55, 25.61], [0.63, 9.91, 48.67], [9.69, 6.89, 48.46], [8.68, 8.91, 46.03], [1.63, 7.9, 46.03], [0.63, 9.92, 46.13], [9.69, 6.9, 43.63], [0.63, 9.92, 43.18], [9.69, 6.89, 40.38], [0.63, 9.92, 39.94], [1.64, 7.9, 37.56], [8.69, 8.91, 37.56], [9.69, 6.9, 37.56], [0.63, 9.92, 35.17], [9.69, 6.9, 34.73], [0.63, 9.92, 31.93], [9.69, 6.89, 31.48], [8.72, 8.93, 29.1], [1.64, 7.87, 29.11], [0.63, 9.9, 29.37], [9.67, 6.81, 26.68], [8.44, 3.99, 25.7]], "relaxed_positions_A": [[2.03, 4.4, 7.74], [3.63, 1.01, 7.33], [2.63, 2.39, 8.68], [0.03, 0.04, 8.73], [0.97, 1.59, 9.93], [4.34, 3.27, 10.07], [1.74, 0.68, 11.93], [3.43, 4.04, 12.08], [5.0, 4.94, 13.27], [2.56, 2.42, 13.31], [4.12, 1.52, 14.5], [0.77, 3.2, 14.66], [3.2, 0.77, 16.52], [1.52, 4.12, 16.67], [2.42, 2.56, 17.87], [4.94, 5.0, 17.9], [4.03, 3.44, 19.12], [0.68, 1.75, 19.24], [3.28, 4.37, 21.17], [1.57, 1.0, 21.26], [0.0, 0.06, 22.44], [2.33, 2.65, 22.52], [0.87, 3.66, 23.79], [4.36, 2.0, 23.36], [2.03, 9.44, 7.74], [3.63, 6.05, 7.33], [2.63, 7.43, 8.68], [0.03, 5.07, 8.73], [0.97, 6.63, 9.93], [4.34, 8.3, 10.07], [1.74, 5.72, 11.93], [3.43, 9.07, 12.08], [5.0, 9.98, 13.27], [2.56, 7.46, 13.31], [4.12, 6.56, 14.5], [0.77, 8.24, 14.66], [3.2, 5.81, 16.52], [1.52, 9.16, 16.67], [2.42, 7.6, 17.87], [4.94, 10.03, 17.9], [4.03, 8.46, 19.1], [0.7, 6.78, 19.25], [3.26, 9.36, 21.12], [1.6, 6.06, 21.29], [10.05, 5.16, 22.43], [2.47, 7.64, 22.59], [0.93, 8.63, 23.72], [4.44, 7.08, 23.85], [7.07, 4.4, 7.74], [8.67, 1.01, 7.33], [7.67, 2.39, 8.68], [5.07, 0.04, 8.73], [6.01, 1.59, 9.93], [9.38, 3.27, 10.07], [6.78, 0.68, 11.93], [8.47, 4.04, 12.08], [10.03, 4.94, 13.27], [7.6, 2.42, 13.31], [9.16, 1.52, 14.5], [5.81, 3.2, 14.66], [8.24, 0.77, 16.52], [6.56, 4.12, 16.67], [7.46, 2.56, 17.87], [9.98, 5.0, 17.9], [9.07, 3.43, 19.1], [5.7, 1.75, 19.22], [8.29, 4.36, 21.09], [6.66, 0.94, 21.18], [5.11, 0.04, 22.39], [7.5, 2.58, 22.42], [6.11, 3.52, 23.8], [9.17, 1.72, 23.85], [7.07, 9.44, 7.74], [8.67, 6.05, 7.33], [7.67, 7.43, 8.68], [5.07, 5.07, 8.73], [6.01, 6.63, 9.93], [9.38, 8.3, 10.07], [6.78, 5.72, 11.93], [8.47, 9.07, 12.08], [10.03, 9.98, 13.27], [7.6, 7.46, 13.31], [9.16, 6.56, 14.5], [5.81, 8.24, 14.66], [8.24, 5.81, 16.52], [6.56, 9.16, 16.67], [7.46, 7.6, 17.87], [9.98, 10.03, 17.9], [9.09, 8.45, 19.08], [5.72, 6.77, 19.26], [8.34, 9.34, 21.08], [6.59, 6.01, 21.3], [5.07, 5.11, 22.59], [7.54, 7.62, 22.49], [6.12, 8.68, 23.72], [9.36, 6.94, 23.89], [6.68, 7.89, 48.69], [5.68, 4.86, 48.49], [4.67, 6.88, 46.06], [7.69, 5.87, 46.06], [6.69, 7.89, 46.16], [5.68, 4.87, 43.66], [6.69, 7.89, 43.21], [5.68, 4.87, 40.41], [6.69, 7.89, 39.97], [7.7, 5.87, 37.58], [4.67, 6.88, 37.58], [5.68, 4.87, 37.58], [6.69, 7.89, 35.2], [5.68, 4.87, 34.76], [6.69, 7.89, 31.95], [5.68, 4.87, 31.51], [4.63, 6.88, 29.16], [7.68, 5.86, 29.15], [6.71, 7.92, 28.96], [5.55, 4.97, 26.8], [4.68, 1.88, 26.52], [8.7, 3.86, 48.69], [7.69, 0.83, 48.49], [6.69, 2.85, 46.06], [9.71, 1.84, 46.06], [8.7, 3.86, 46.16], [7.69, 0.84, 43.66], [8.7, 3.86, 43.21], [7.69, 0.84, 40.41], [8.7, 3.86, 39.97], [9.71, 1.84, 37.58], [6.69, 2.85, 37.58], [7.69, 0.84, 37.58], [8.7, 3.86, 35.2], [7.69, 0.84, 34.76], [8.7, 3.86, 31.95], [7.7, 0.84, 31.51], [6.72, 2.89, 29.12], [9.71, 1.87, 29.15], [8.7, 3.87, 29.49], [7.82, 0.95, 26.52], [6.69, 7.94, 26.45], [2.66, 5.87, 48.69], [1.65, 2.85, 48.49], [0.64, 4.87, 46.06], [3.66, 3.86, 46.06], [2.66, 5.87, 46.16], [1.65, 2.85, 43.66], [2.66, 5.87, 43.21], [1.65, 2.85, 40.41], [2.66, 5.87, 39.97], [3.67, 3.86, 37.58], [0.64, 4.87, 37.58], [1.65, 2.85, 37.58], [2.66, 5.87, 35.2], [1.65, 2.85, 34.76], [2.66, 5.87, 31.95], [1.65, 2.85, 31.51], [0.64, 4.84, 29.17], [3.64, 3.89, 29.17], [2.63, 5.87, 29.53], [1.63, 2.8, 26.9], [0.74, 9.89, 26.31], [4.67, 1.84, 48.69], [3.66, 8.89, 48.49], [2.66, 0.84, 46.06], [5.68, 9.9, 46.06], [4.67, 1.84, 46.16], [3.66, 8.9, 43.66], [4.67, 1.84, 43.21], [3.66, 8.89, 40.41], [4.67, 1.84, 39.97], [5.68, 9.9, 37.58], [2.66, 0.84, 37.58], [3.67, 8.9, 37.58], [4.67, 1.84, 35.2], [3.66, 8.9, 34.76], [4.67, 1.84, 31.95], [3.67, 8.89, 31.51], [2.66, 0.81, 29.16], [5.68, 9.89, 29.12], [4.71, 1.83, 28.91], [3.66, 8.79, 26.65], [2.46, 5.55, 25.72], [0.64, 9.9, 48.69], [9.71, 6.88, 48.49], [8.7, 8.89, 46.06], [1.65, 7.89, 46.06], [0.64, 9.9, 46.16], [9.71, 6.88, 43.66], [0.64, 9.9, 43.21], [9.71, 6.88, 40.41], [0.64, 9.9, 39.97], [1.65, 7.89, 37.58], [8.7, 8.9, 37.58], [9.71, 6.88, 37.58], [0.64, 9.9, 35.2], [9.71, 6.88, 34.76], [0.64, 9.9, 31.95], [9.71, 6.88, 31.51], [8.73, 8.91, 29.12], [1.67, 7.84, 29.12], [0.65, 9.87, 29.15], [9.69, 6.79, 26.71], [8.47, 3.99, 25.84]], "largest_force_eV_per_A": 0.042}, "notes_on_the_results": {"warnings": ["In the slab of Ca₄Bi₂O, the elements' potentials have shifted from the bulk's by amounts that differ by 0.31 eV, and their mean places its edges."]}, "run_times": ["structure search with the learned potential PET-MAD and D3 (201 atoms): 240 s on 16 vCPUs (AMD EPYC).", "r²SCAN+rVV10 potentials and edges of a bulk crystal in our DFT code, 2 runs (7 to 24 atoms): 7 to 9 s each on 16 vCPUs (AMD EPYC, Intel Xeon).", "HSE06 band edges of a bulk crystal in our DFT code (24 atoms): 18 s on 60 vCPUs (AMD EPYC).", "HSE06 band edges of a bulk crystal in our DFT code (7 atoms): 7 s on 16 vCPUs (AMD EPYC).", "r²SCAN+rVV10 relaxation of a slab in our DFT code, 3 runs (96 to 201 atoms): 69 to 741 s each on 16 vCPUs (AMD EPYC, Intel Xeon).", "r²SCAN+rVV10 single point of a slab in our DFT code, 3 runs (96 to 201 atoms): 53 to 204 s each on 16 vCPUs (AMD EPYC, Intel Xeon)."]}